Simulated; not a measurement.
{"formula": "Zr3CoAl2C", "space_group": "Fd-3m", "property": "magnetic ground state among collinear orders", "method": {"name": "r²SCAN", "program": "dft", "known_error": "On metals of V to Ni other than oxides and halides in our tests, it told rightly whether a magnet has a net moment or is an antiferromagnet in 82 of 96, made strong magnets' net moments 14% too large on average, and gave moments to 13 of 22 that have no magnetic order. Its competing phases and elements may have used any of our builds. Put on one zero, their energies agreed within 0.13 meV per atom in nine of ten, but about one magnetic run in fifty ended in another state."}, "caution": "Some of these results are doubtful; see the notes after them.", "structure": {"origin_choice": 2, "cell": {"a": 12.086}, "sites": [["Zr", "48f", 0.4257, 0.125, 0.125], ["Co", "16c", 0, 0, 0], ["Al", "32e", 0.2032, 0.2032, 0.2032], ["C", "16d", 0.5, 0.5, 0.5]], "relaxed_in": "r²SCAN", "starting_structure": "a guess, made by putting other elements into another crystal's structure, and relaxing or resizing it with learned potentials"}, "values": {"magnetic_order": "none", "kind_of_order_is_decided_in_this_method": true, "net_moment_μB_per_formula_unit": 0.0, "list_of_orders": [{"order": "parallel spins (0.3 μB on Co)", "energy_meV_per_magnetic_atom": -1.5}, {"order": "no moments", "energy_meV_per_magnetic_atom": 0}]}, "ground_state": {"method": "r²SCAN", "program": "dft", "energy_above_hull_meV_per_atom": 0}, "notes_on_the_results": {"notes": ["By their coarse meshes of k-points, the list's energies can be several meV off.", "This is the lowest state found from seven collinear starts. The list's distances and energies, per Co, are from rougher runs with fewer k-points, on the structure relaxed from parallel spins. With the two compared states relaxed and with the full k-points, the lowest of them loses its moments."]}}